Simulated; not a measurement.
{"reaction": "WOCl4 + CH3CH2OH → WO(CH3CH2O)Cl3 + HCl", "what": "Protolysis in the gas: the CH3CH2O of CH3CH2OH takes the place of Cl on W, and that leaves with its H.", "about": "One reaction of two uncharged molecules in the gas. The first is a precursor for atomic layer or chemical vapour deposition, a fragment of one or the product of its earlier exchanges, and the other a co-reactant, etchant, by-product or radical that it may meet. Such reactions run where doses overlap, and are only analogues of those on a surface. The reaction was listed by rule, so the same pair may react faster in another way, and its molecules may never have been made. Each is taken as a monomer, though some, such as BH3 and many of Al's, dimerise. Formulas show which atoms are joined, and no multiple bonds.", "method": {"program": "PySCF 2.15.1, in Gaussian basis sets with density fitting. Elements beyond Kr have scalar-relativistic core potentials, and lighter ones no relativity.", "search": "The learned potential OrbMol-v2 searched each molecule's shapes, conformers and spins. It sought the path from random guesses with the bonds half made, and by drawing the free molecules together, and followed each saddle down on both sides. Isomers of one complex are taken to interconvert freely.", "structures": "The lowest few forms of each molecule and the lowest path's saddles were relaxed in ωB97X-D3(BJ), in def2-TZVP with def2-SVP on C and H. So were that path's intermediates, and the reactants' complex and the deepest one where the potential binds them by over 34 kJ/mol, in one whole spin. That functional also gave the harmonic vibrations (by finite differences), the dipoles, the Mayer bond orders and the Hirshfeld charges, whose free atoms are spherical, spin-restricted Hartree–Fock ones.", "energies": "Single points on those structures in def2-TZVPD, with no counterpoise correction. ωB97M-V is the main method, and each molecule has the spin that is lowest in it. Open shells are unrestricted, and so is a singlet saddle, pair's complex or molecule with a partly filled d shell, where ωB97X-D3(BJ) finds that lower. Those states were tested for stability only in that functional, from which the others start. The d⁰ molecules of Cr, Ru and Os were tested too, unless a doubt says otherwise, but are taken as open shells only where all four functionals prefer that by 8 kJ/mol or more, since exact exchange favours it. Other singlet molecules are restricted and untested. r²SCAN has no exact exchange, and usually puts barriers too low. Spin–orbit coupling is left out, but for the levels of free O, OH and halogen atoms, which are from separate first-order PBE0 runs in our DFT code.", "CCSD(T)": "On restricted Hartree–Fock orbitals with a frozen core, in def2-TZVPP, plus MP2's change on going to def2-QZVPP. It isn't extrapolated to a complete basis. Transition metals' outer s and p shells, and the d shells of Ga to Br and In to I, are correlated in these valence bases with no counterpoise correction, which overbinds their saddles and complexes (by up to 26 kJ/mol, or 39%, in a few tests in MP2).", "thermal_terms": "Ideal gases at 1 bar, of rigid rotors with unscaled harmonic vibrations, each in one conformer. The entropy of modes under about 100 cm⁻¹ is damped by Grimme's formula. All the methods share these terms.", "rates": "Transition-state theory from the free reactants over each saddle, with Eckart's tunnelling. That is in series with their meeting, as hard spheres 5 Å across, and with the products' parting, by detailed balance with such a meeting (or for a single product, with its falling apart at kT/h). They're forward rates, in the limit of high pressure, with any complex in a steady state. An error of 10 kJ/mol changes one eightfold at 300 °C. The shared entropies' error can be tenfold too, and isn't in the spread."}, "known_errors": ["Against measurements on small molecules, ωB97M-V missed three of our five marks. Its reaction enthalpies are off by 7 kJ/mol on average (8%) in 27 cases with no transition metal, which passed, and by 20 (24%) in 14 with one, which missed. Its 16 rates of abstraction are off threefold on average, which passed. Its 12 other rates are off twentyfold, and their changes between like cases by 106%, which missed. The worst are its only two of transition metals: Ti(NMe2)4 with NH3 is ten million times too slow, for no known reason, and Fe(CO)4 with H2, which changes spin, 20,000 times too fast. Its 20 activation energies are off by 7 kJ/mol (42%), which missed. In that order CCSD(T), which lacks that Ti case, is off by 6%, 16%, elevenfold, eightfold and 21%. Four more cases have no calculated rate. Nearly all the rates are of silanes and germanes, and none is of Mo, W, Ru, Rh or Ir, nor of an exchange between centres, a silylation, an addition to an oxo or a transfer of O.", "In 47 random cases with a rate, most of them small, a separate search from other random starts gave one over ten times higher in 1 (2%), by 300,000 times, and over ten times lower in 2.", "DFT refines only the potential's lowest saddle for a stage, unless that fails. "], "molecules": {"WOCl4": {"spin": "singlet", "reacting_bonds": ["W–Cl 2.28 Å, order 1.10"], "charges_e": ["W +0.69"], "dipole_D": 0.46, "symmetry_number": 4}, "CH3CH2OH": {"spin": "singlet", "reacting_bonds": ["H–O 0.96 Å, order 0.98"], "dipole_D": 1.66, "symmetry_number": 1}, "WO(CH3CH2O)Cl3": {"spin": "singlet", "reacting_bonds": ["W–O 1.83 Å, order 1.21"], "charges_e": ["W +0.72"], "dipole_D": 4.3, "symmetry_number": 1}, "HCl": {"spin": "singlet", "reacting_bonds": ["H–Cl 1.28 Å, order 0.99"], "dipole_D": 1.26, "symmetry_number": 1}}, "reaction_enthalpy_at_298_K_kJ_mol": {"ωB97M-V": -40.2, "PW6B95-D3(BJ)": -34.1, "PBE0-D3(BJ)": -32.5, "r²SCAN-D4": -37.0, "CCSD(T)": -43.2, "range": "10.7 kJ/mol, 29% of their mean size", "signs": "agree"}, "of_which_zero_point_kJ_mol": -9.3, "reaction_entropy_at_298_K_J_mol_K": -17.1, "ωB97M-V_reaction_free_energy_at_1_bar_kJ_mol": {"100 °C": -33.4, "200 °C": -31.1, "300 °C": -28.9, "400 °C": -26.7}, "paths": [{"whole_spin": "singlet", "tries": 176, "path": "The lowest found. A lower one may exist.", "stages": [{"saddle_between": "the reactants' complex and the products' complex, by descents on the potential, whose saddle is like this one", "imaginary_mode_cm-1": "873i", "enthalpy_over_the_free_reactants_at_298_K_kJ_mol": {"ωB97M-V": -11.2, "PW6B95-D3(BJ)": -5.5, "PBE0-D3(BJ)": -12.4, "r²SCAN-D4": -21.0, "CCSD(T)": -14.1, "range": "15.5 kJ/mol, 121% of their mean size", "signs": "agree"}, "of_which_zero_point_kJ_mol": -9.1, "entropy_at_298_K_J_mol_K": -167.7, "parting": ["W–Cl 2.76 Å, order 0.43", "H–O 1.27 Å, order 0.34"], "forming": ["W–O 1.99 Å, order 0.76", "H–Cl 1.50 Å, order 0.59"], "charge_on_the_first_reactants_atoms_e": -0.13, "structure_Å": "W 0.00 0.00 0.00; Cl -2.06 -1.54 0.99; Cl -0.22 1.48 1.69; Cl 1.26 -1.38 1.32; Cl -1.75 1.03 -1.11; O 1.22 0.63 -0.94; C -0.71 -3.15 -2.93; H -0.77 -3.23 -4.03; H -1.63 -3.57 -2.50; H 0.15 -3.75 -2.58; C -0.53 -1.70 -2.54; H 0.39 -1.26 -2.95; H -1.38 -1.08 -2.86; O -0.45 -1.59 -1.10; H -1.39 -1.90 -0.30"}], "lowest_complexes_found": [{"what": "the reactants' complex", "enthalpy_over_the_free_reactants_at_298_K_kJ_mol": {"ωB97M-V": -78.9, "PW6B95-D3(BJ)": -73.1, "PBE0-D3(BJ)": -70.8, "r²SCAN-D4": -72.7, "range": "8.1 kJ/mol, 11% of their mean size", "signs": "agree"}, "entropy_at_298_K_J_mol_K": -155.0, "parting": ["W–Cl 2.32 Å, order 1.02", "H–O 0.97 Å, order 0.93"], "forming": ["W–O 2.37 Å, order 0.26", "H–Cl 2.66 Å, order 0.00"], "charge_on_the_first_reactants_atoms_e": -0.18}]}], "rates": {"°C": [100, 200, 300, 400], "log10_rate_constant_cm3_per_molecule_and_s": {"ωB97M-V": [-13.7, -13.9, -14.0, -14.1], "PW6B95-D3(BJ)": [-14.5, -14.5, -14.5, -14.5], "PBE0-D3(BJ)": [-13.5, -13.8, -13.9, -14.0], "r²SCAN-D4": [-12.3, -12.8, -13.1, -13.3], "CCSD(T)": [-13.3, -13.6, -13.7, -13.8], "range": [2.2, 1.7, 1.4, 1.2]}, "ωB97M-V_log10_chance_per_collision": [-4.2, -4.5, -4.6, -4.7], "ωB97M-V_limited_at_300_°C_by": "a saddle", "ωB97M-V_tunnelling_factor_at_the_highest_saddle": [1.0, 1.0, 1.0, 1.0]}, "doubts": ["Some of these results are doubtful; see the notes after them."], "notes_on_the_results": {"doubts": ["Its highest saddle lies below the free reactants in electronic energy, where transition-state theory overstates the rate. No barrier was sought on the way into the complex before it."]}, "run_times": ["search over shapes, conformers and spins, with the learned potential OrbMol-v2, 4 runs (2 to 13 atoms): 10 to 65 s each on 4 vCPUs (AMD EPYC, Intel Xeon).", "ωB97X-D3(BJ) relaxations and vibrations, and single points in four functionals, in PySCF, 2 runs (6 to 13 atoms): 356 to 1,420 s each on 8 vCPUs (AMD EPYC).", "ωB97X-D3(BJ) relaxations and vibrations, and single points in four functionals, in PySCF, 2 runs (2 to 9 atoms): 8 to 112 s each on 4 vCPUs (AMD EPYC, Intel Xeon).", "search for a reaction's path, with the learned potential OrbMol-v2, 2 runs (15 atoms): 271 to 507 s each on 16 vCPUs (AMD EPYC, Intel Xeon).", "ωB97X-D3(BJ) saddle search and vibrations, and single points in four functionals, in PySCF (15 atoms): 945 s on 16 vCPUs (AMD EPYC).", "ωB97X-D3(BJ) relaxation of a complex, its vibrations, and single points in four functionals, in PySCF (15 atoms): 1,412 s on 16 vCPUs (Intel Xeon).", "CCSD(T) in a triple-zeta basis, and MP2 in that and a quadruple-zeta one, in PySCF, 2 runs (13 to 15 atoms): 6,575 to 7,074 s each on 32 vCPUs (AMD EPYC).", "CCSD(T) in a triple-zeta basis, and MP2 in that and a quadruple-zeta one, in PySCF (6 atoms): 892 s on 8 vCPUs (AMD EPYC).", "CCSD(T) in a triple-zeta basis, and MP2 in that and a quadruple-zeta one, in PySCF, 2 runs (2 to 9 atoms): 4 to 73 s each on 4 vCPUs (AMD EPYC, Intel Xeon)."]}